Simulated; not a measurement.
{"series": "Adsorption of TaCl5 on the Cl-ended (100) faces of Si and Ge", "what_changes": "the share of Ge", "about": "These values are gathered from the members' own records, and the series may have further members that aren't given here. A pair of members is compared in the methods that have both. The methods disagree on it if two put it in opposite orders, each by more than any stated margin, and it's otherwise too close to tell if one is within that margin. Signs are counted likewise. A percentage is null where the mean size is within the margin. Agreement between methods doesn't show that they're right.", "quantities": [{"quantity": "adsorption energy, in eV", "methods_and_checks": ["Plane-wave PAW DFT, with one adsorbate in a periodic slab's cell. A learned potential proposed the poses, r²SCAN+rVV10 relaxed the best, and the other functionals took its lowest structure, which they relaxed again on metals and left as it was elsewhere, so another form may be lower in them. Each value is for the lowest structure found in which the adsorbate stays whole, counted from the clean slab and the free adsorbate, and is negative for binding. A member that reacted in every start, or in effect in its lowest structure, is missing. Reactions weren't searched for and no barrier was calculated, so a member with no remark on a lower product may be only metastable too. Members can also differ in their cell, as each one's coverage shows, and unlike surfaces in their slab's thickness and in how fully they're ended."], "members": [{"member": "Si(100)-(2×1), with one Cl on each dimer atom", "note": "0.8 per nm²; Ta partly bonded to the surface's Cl at 3.24 Å; its class is unchecked against measurements", "r²SCAN+rVV10": -0.39, "rev-vdW-DF2": -0.32, "RPBE-D3": -0.27, "HSE06-D3": -0.5, "ωB97M-V": -0.45}, {"member": "Si₀.₅Ge₀.₅(100)-(2×1), with one Cl on each dimer atom", "note": "0.8 per nm²; Ta bonded to the surface's Cl at 2.89 Å; its class is unchecked against measurements", "r²SCAN+rVV10": -0.45, "rev-vdW-DF2": -0.38, "RPBE-D3": -0.25, "HSE06-D3": -0.57, "ωB97M-V": -0.52}, {"member": "Ge(100)-(2×1), with one Cl on each dimer atom", "note": "0.8 per nm²; Ta bonded to the surface's Cl at 2.84 Å; its class is unchecked against measurements", "r²SCAN+rVV10": -0.41, "rev-vdW-DF2": -0.35, "RPBE-D3": -0.2, "HSE06-D3": -0.52, "ωB97M-V": -0.48}], "agreement": {"margin": 0.05, "all methods": {"on_each_member's_sign": {"agree": 3, "disagree": 0}, "on_each_pair's_order": {"agree": 0, "disagree": 0, "too_close_to_tell": 3}}, "rev-vdW-DF2 against r²SCAN+rVV10": {"on_each_member's_sign": {"agree": 3, "disagree": 0}, "on_each_pair's_order": {"agree": 1, "disagree": 0, "too_close_to_tell": 2}, "mean_difference": 0.0667, "mean_absolute_difference_as_percent_of_the_mean_size": 16.0, "mean_absolute_difference_in_changes_between_members_as_percent_of_their_mean_size": null}, "RPBE-D3 against r²SCAN+rVV10": {"on_each_member's_sign": {"agree": 3, "disagree": 0}, "on_each_pair's_order": {"agree": 0, "disagree": 0, "too_close_to_tell": 3}, "mean_difference": 0.177, "mean_absolute_difference_as_percent_of_the_mean_size": 42.4, "mean_absolute_difference_in_changes_between_members_as_percent_of_their_mean_size": null}, "HSE06-D3 against r²SCAN+rVV10": {"on_each_member's_sign": {"agree": 3, "disagree": 0}, "on_each_pair's_order": {"agree": 1, "disagree": 0, "too_close_to_tell": 2}, "mean_difference": -0.113, "mean_absolute_difference_as_percent_of_the_mean_size": 27.2, "mean_absolute_difference_in_changes_between_members_as_percent_of_their_mean_size": null}, "ωB97M-V against r²SCAN+rVV10": {"on_each_member's_sign": {"agree": 3, "disagree": 0}, "on_each_pair's_order": {"agree": 1, "disagree": 0, "too_close_to_tell": 2}, "mean_difference": -0.0667, "mean_absolute_difference_as_percent_of_the_mean_size": 16.0, "mean_absolute_difference_in_changes_between_members_as_percent_of_their_mean_size": null}}}]}